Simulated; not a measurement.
{"formula": "Cs6ZnCl8", "space_group": "R-3", "property": "effective masses", "method": {"name": "r²SCAN+rVV10 without spin–orbit coupling or phonons, as the bare bands' conductivity masses, averaged over each edge's carriers at 300 K", "program": "The DFT code and BoltzTraP2 26.3.1", "known_error": "We have no test on bands as narrow as its holes', whose masses depend strongly on the functional, and whose real carriers often hop as small polarons, while in our tests the electrons' masses of 12 semiconductors were 8% off HSE06's."}, "notes": ["A carrier's mass is the harmonic mean over directions.", "The distance to the next band is the least at one k-point, among the states within 0.1 eV of the edge.", "Coordinates of k are in the reciprocal axes of the conventional cell.", "The remaining notes are on the crystal's structure and ground state.", "The gap of a halide in r²SCAN+rVV10 is typically 25 to 35% too narrow, by our tests."], "values": {"electron_mass_mₑ": 0.57, "electron_masses_by_direction_mₑ": {"in the ab plane": 0.59, "along c": 0.55}, "electron_density_of_states_mass_mₑ": 0.55, "effective_density_of_conduction_states_at_300_K_per_cm3": 1e+19, "conduction_bottom_at": "Γ", "distance_to_the_next_conduction_band_eV": 1.02, "hole_mass_mₑ": 10, "hole_masses_by_direction_mₑ": {"in the ab plane": 10, "along c": 11}, "hole_density_of_states_mass_mₑ": 16, "effective_density_of_valence_states_at_300_K_per_cm3": 1.5e+21, "valence_top_at": "near k = (0.23, −0.2, 1.19)", "distance_to_the_next_valence_band_eV": 0.0}, "structure": {"cell": {"a": 9.677, "c": 19.316}, "sites": [["Cs", "18f", 0.0244, 0.4143, 0.9141], ["Zn", "3a", 0, 0, 0], ["Cl", "6c", 0, 0, 0.3514], ["Cl", "18f", 0.01, 0.2191, 0.0738]], "relaxed_in": "r²SCAN+rVV10", "starting_structure": "a guess, made by putting other elements into a known structure and scaling its cell"}, "ground_state": {"method": "r²SCAN+rVV10", "program": "dft", "energy_above_hull_meV_per_atom": 86, "magnetic_order": "none"}, "run_times": {"this_property": ["r²SCAN+rVV10 single point with band energies, 5 runs (15 atoms, 3×3×3 k-mesh): from 10 s (bands at 23 k-points) to 43 s (bands at 320 k-points) on 16 vCPUs (Intel Xeon), summing to 2.0 min.", "r²SCAN+rVV10 single point with band energies (15 atoms, 3×3×3 k-mesh, bands at 1 k-point): 22 s on 4 vCPUs (Intel Xeon).", "BoltzTraP2, band interpolation and Boltzmann transport (15 atoms, 14 bands, 274 irreducible k-points): 7 s on 4 vCPUs (AMD EPYC).", "Together these used 33 vCPU-minutes."]}}